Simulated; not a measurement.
{"series": "Adsorption of Hacac on monoclinic HfO₂(001), beyond DFT", "what_changes": "how the surface is ended", "about": "These values are gathered from the members' own records, and the series may have further members that aren't given here. A pair of members is compared in the methods that have both. The methods disagree on it if two put it in opposite orders, each by more than any stated margin, and it's otherwise too close to tell if one is within that margin. Signs are counted likewise. A percentage is null where the mean size is within the margin. Agreement between methods doesn't show that they're right.", "quantities": [{"quantity": "adsorption energy, in eV", "methods_and_checks": ["Plane-wave PAW DFT, with one adsorbate in a periodic slab's cell. A learned potential proposed the poses, r²SCAN+rVV10 relaxed the best, and the other functionals took its lowest structure, which they relaxed again on metals and left as it was elsewhere, so another form may be lower in them. Each value is for the lowest structure found in which the adsorbate stays whole, counted from the clean slab and the free adsorbate, and is negative for binding. A member that reacted in every start, or in effect in its lowest structure, is missing. Reactions weren't searched for and no barrier was calculated, so a member with no remark on a lower product may be only metastable too. Members can also differ in their cell, as each one's coverage shows, and unlike surfaces in their slab's thickness and in how fully they're ended. The methods beyond DFT are single points on r²SCAN+rVV10's structures. The RPA takes the whole slab and PBEsol's orbitals, and rSE adds renormalised single excitations. A CCSD(T)-corrected value is RPA+rSE's on the slab, or failing that r²SCAN+rVV10's, plus CCSD(T)'s difference from it on a capped cluster."], "members": [{"member": "bare monoclinic HfO₂(001)", "note": "0.9 per nm²; O bonded to the surface's Hf at 2.00 Å, with 1 Hf–O bond of the slab opened; counted from a metastable form of the clean slab; the search also met a lower product of a reaction, at -4.17 eV in r²SCAN+rVV10; in RPA+rSE its class is unchecked against measurements", "RPA+rSE": -2.86, "RPA": -2.81, "r²SCAN+rVV10": -2.82, "rev-vdW-DF2": -2.3, "RPBE-D3": -1.81, "HSE06-D3": -2.95, "ωB97M-V": -3.05}, {"member": "fluorinated monoclinic HfO₂(001), with 7.6 bridging F per nm²", "note": "0.9 per nm²; O bonded to the surface's Hf at 2.20 Å; counted from a metastable form of the clean slab; in r²SCAN+rVV10 its class is unchecked against measurements; in RPA+rSE its class is unchecked against measurements", "RPA+rSE": -1.56, "RPA": -1.38, "r²SCAN+rVV10": -1.58, "rev-vdW-DF2": -1.29, "RPBE-D3": -1.13, "HSE06-D3": -1.51, "ωB97M-V": -1.64}, {"member": "aminated monoclinic HfO₂(001), with 3.8 bridging NH₂ and 3.8 bridging OH per nm²", "note": "0.9 per nm²; O bonded to the surface's Hf at 2.47 Å, hydrogen-bonded; counted from a metastable form of the clean slab; the search also met a lower product of a reaction, at -1.90 eV in r²SCAN+rVV10; in r²SCAN+rVV10 its class is unchecked against measurements; in RPA+rSE its class is unchecked against measurements", "RPA+rSE": -0.83, "RPA": -0.61, "r²SCAN+rVV10": -0.82, "rev-vdW-DF2": -0.57, "RPBE-D3": -0.56, "HSE06-D3": -0.79, "ωB97M-V": -0.93}, {"member": "hydroxylated monoclinic HfO₂(001), with 7.6 bridging OH per nm²", "note": "0.9 per nm²; O bonded to the surface's Hf at 2.29 Å, hydrogen-bonded; the search also met a lower product of a reaction, at -1.43 eV in r²SCAN+rVV10; in r²SCAN+rVV10 its class is unchecked against measurements; in RPA+rSE its class is unchecked against measurements", "RPA+rSE": -1.18, "RPA": -1.0, "r²SCAN+rVV10": -1.21, "rev-vdW-DF2": -0.98, "RPBE-D3": -0.91, "HSE06-D3": -1.19, "ωB97M-V": -1.25}], "agreement": {"margin": 0.05, "all methods": {"on_each_member's_sign": {"agree": 4, "disagree": 0}, "on_each_pair's_order": {"agree": 6, "disagree": 0}}, "RPA against RPA+rSE": {"on_each_member's_sign": {"agree": 4, "disagree": 0}, "on_each_pair's_order": {"agree": 6, "disagree": 0}, "mean_difference": 0.157, "mean_absolute_difference_as_percent_of_the_mean_size": 9.8, "mean_absolute_difference_in_changes_between_members_as_percent_of_their_mean_size": 7.9}, "r²SCAN+rVV10 against RPA+rSE": {"on_each_member's_sign": {"agree": 4, "disagree": 0}, "on_each_pair's_order": {"agree": 6, "disagree": 0}, "mean_difference": 0.0, "mean_absolute_difference_as_percent_of_the_mean_size": 1.6, "mean_absolute_difference_in_changes_between_members_as_percent_of_their_mean_size": 3.7}, "rev-vdW-DF2 against RPA+rSE": {"on_each_member's_sign": {"agree": 4, "disagree": 0}, "on_each_pair's_order": {"agree": 6, "disagree": 0}, "mean_difference": 0.323, "mean_absolute_difference_as_percent_of_the_mean_size": 20.1, "mean_absolute_difference_in_changes_between_members_as_percent_of_their_mean_size": 16.8}, "RPBE-D3 against RPA+rSE": {"on_each_member's_sign": {"agree": 4, "disagree": 0}, "on_each_pair's_order": {"agree": 6, "disagree": 0}, "mean_difference": 0.505, "mean_absolute_difference_as_percent_of_the_mean_size": 31.4, "mean_absolute_difference_in_changes_between_members_as_percent_of_their_mean_size": 38.6}, "HSE06-D3 against RPA+rSE": {"on_each_member's_sign": {"agree": 4, "disagree": 0}, "on_each_pair's_order": {"agree": 6, "disagree": 0}, "mean_difference": -0.0025, "mean_absolute_difference_as_percent_of_the_mean_size": 3.0, "mean_absolute_difference_in_changes_between_members_as_percent_of_their_mean_size": 7.3}, "ωB97M-V against RPA+rSE": {"on_each_member's_sign": {"agree": 4, "disagree": 0}, "on_each_pair's_order": {"agree": 6, "disagree": 0}, "mean_difference": -0.11, "mean_absolute_difference_as_percent_of_the_mean_size": 6.8, "mean_absolute_difference_in_changes_between_members_as_percent_of_their_mean_size": 5.9}}}]}